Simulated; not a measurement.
{"formula": "Ta5S8", "space_group": "P312", "property": "Bader charges", "method": {"name": "r²SCAN+rVV10, with Bader's analysis of the density", "program": "our DFT code", "known_error": "In our tests on over 100 crystals, our DFT code's and VASP's mean charges of an element differed by 0.01 e in the median, and by about 0.3 e at most, in perchlorates, where our DFT code's match a calculation with all the electrons."}, "notes": ["Sites are numbered by element in the order of the structure's list, and are given only where an element's atoms differ by 0.05 e or more.", "A Bader charge is not an oxidation state: in a salt it's usually smaller, and in an alloy it also counts how the atoms share the space.", "Our own script averages the atoms' charges, and gives any maximum of the density on a bond between two like atoms of a non-metal or metalloid to those atoms.", "Electrons between the atoms, as in an electride, count as an atom's unless the density has a maximum there.", "The values leave out spin–orbit coupling.", "The remaining notes are on the crystal's structure and ground state.", "The magnetic orders were compared without spin–orbit coupling, which is strong on Ta, and can change which is lowest.", "r²SCAN+rVV10 can give a metal moments that are too large, or that the real one lacks, and can choose the wrong order."], "caution": "The crystal's structure or ground state is in some doubt; see the notes after the results.", "values": {"mean_charges_e": {"Ta": 1.66, "S": -1.04}, "charges_of_unlike_sites_e": {"Ta1": 1.71, "Ta2": 1.6, "Ta3": 1.68, "Ta4": 1.6, "Ta5": 1.79, "Ta6": 1.69, "Ta7": 1.59, "Ta8": 1.68, "S1": -0.9, "S2": -1.1, "S3": -1.08, "S4": -1.08}, "mean_basin_volumes_Å3": {"Ta": 13.3, "S": 21.2}}, "structure": {"cell": {"a": 5.735, "c": 24.862}, "sites": [["Ta", "1a", 0, 0, 0], ["Ta", "2g", 0, 0, 0.1275], ["Ta", "2g", 0, 0, 0.3789], ["Ta", "2h", "1/3", "2/3", 0.1255], ["Ta", "2h", "1/3", "2/3", 0.2538], ["Ta", "2h", "1/3", "2/3", 0.3802], ["Ta", "2i", "2/3", "1/3", 0.1264], ["Ta", "2i", "2/3", "1/3", 0.3789], ["S", "6l", 0.3334, 0.0019, 0.5586], ["S", "6l", 0.3333, -0.0006, 0.6851], ["S", "6l", 0.335, 0.0024, 0.1901], ["S", "6l", 0.3349, 0.001, 0.063]], "relaxed_in": "r²SCAN+rVV10", "starting_structure": "a guess, made by putting other elements into another crystal's structure, and relaxing or resizing it with learned potentials"}, "ground_state": {"method": "r²SCAN+rVV10", "program": "our DFT code", "energy_above_hull_meV_per_atom": 20, "magnetic_order": "antiferromagnetic", "kind_of_order_is_decided_in_this_method": false}, "notes_on_the_results": {"notes": ["The remaining notes are on the crystal's structure and ground state.", "The crystal lies 20 meV per atom above another structure of this formula, one built by analogy with a form of Nb₄VS₈, in space group P6_3/mmc.", "The magnetic order is undecided, since the lowest states are too close to rank with confidence."]}, "run_times": {"this_property": ["Our DFT code, r²SCAN+rVV10 single point with Bader charges (78 atoms, 81 k-points, spin-polarised): 7.7 min on 16 vCPUs (AMD EPYC)."]}}